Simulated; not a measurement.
{"series": "Wet etching by OH⁻, with 2 further water molecules: Si(OH)₃ bound to a bridging C", "what_changes": "the group that leaves", "about": "These values are gathered from the members' own records, and the series may have further members that aren't given here. A pair of members is compared in the methods that have both. The methods disagree on it if two put it in opposite orders, each by more than any stated margin, and it's otherwise too close to tell if one is within that margin. Signs are counted likewise. A percentage is null where the mean size is within the margin. Agreement between methods doesn't show that they're right.", "quantities": [{"quantity": "the free-energy barrier at 25 °C, in kJ/mol, as the largest rise from the separate reactants, their complex or an intermediate", "methods_and_checks": ["Each cluster is a free molecule, whose name gives the bond that breaks after a dash, or as atoms 1 and 2 of its SMILES, and one step's rate isn't a film's etch rate. The functionals' values are def2-TZVPD single points by PySCF 2.15.1, in SMD water unless another continuum is named, on B3LYP-D4's structures, which a learned potential proposed, and with B3LYP-D4's vibrations. Any CCSD(T) is Psi4 1.11's DLPNO, with MP2's correction to the basis limit and ωB97M-V's solvation. The separate reactants are the cluster alone, and the etchant with its waters, each at 1 mol/L but for water, which is pure. Every method's barrier is along the path whose top is the lowest found by ωB97M-V, though it may start from a minimum beside that path, and every method's highest free energy is on that same path, which needn't be the lowest by the other methods. These calculations missed their check against measurements. ωB97M-V's barriers are 13 kJ/mol (17%) off on average for molecules in water, and order 49 of 53 clearly different pairs rightly, but its differences are about as far off as the measured ones are large. Against films' etch rates it's 27 kJ/mol (30%) off for Si, Ge and their compounds, and 44 (54%) too low for metals' oxides. It orders only 24 of 35 clear pairs of films rightly, and wrongly makes nitride faster than silica in dilute HF, and Ge slower than Si in H₂O₂.", "Water's own path also runs in such a bath, so a barrier above water's doesn't mean that this etchant slows the step."], "members": [{"member": "Si(OH)₃–CH₃", "note": "Associative. Its record lists a doubt.", "ωB97M-V": 122.5, "PBE0-D3(BJ)": 126.9, "r²SCAN-D4": 126.9, "LC-ωPBE-D3(BJ)": 133.8, "CCSD(T)": 123.3, "ωB97M-V in C-PCM": 116.4}, {"member": "Si(OH)₃–CH₂SiH₃", "note": "Associative.", "ωB97M-V": 95.8, "PBE0-D3(BJ)": 101.6, "r²SCAN-D4": 97.5, "LC-ωPBE-D3(BJ)": 109.7, "CCSD(T)": 97.3, "ωB97M-V in C-PCM": 86.4}], "agreement": {"margin": 4.0, "all methods": {"on_each_member's_sign": {"agree": 2, "disagree": 0}, "on_each_pair's_order": {"agree": 1, "disagree": 0}}, "PBE0-D3(BJ) against ωB97M-V": {"on_each_member's_sign": {"agree": 2, "disagree": 0}, "on_each_pair's_order": {"agree": 1, "disagree": 0}, "mean_difference": 5.1, "mean_absolute_difference_as_percent_of_the_mean_size": 4.7, "mean_absolute_difference_in_changes_between_members_as_percent_of_their_mean_size": 5.2}, "r²SCAN-D4 against ωB97M-V": {"on_each_member's_sign": {"agree": 2, "disagree": 0}, "on_each_pair's_order": {"agree": 1, "disagree": 0}, "mean_difference": 3.05, "mean_absolute_difference_as_percent_of_the_mean_size": 2.8, "mean_absolute_difference_in_changes_between_members_as_percent_of_their_mean_size": 10.1}, "LC-ωPBE-D3(BJ) against ωB97M-V": {"on_each_member's_sign": {"agree": 2, "disagree": 0}, "on_each_pair's_order": {"agree": 1, "disagree": 0}, "mean_difference": 12.6, "mean_absolute_difference_as_percent_of_the_mean_size": 11.5, "mean_absolute_difference_in_changes_between_members_as_percent_of_their_mean_size": 9.7}, "CCSD(T) against ωB97M-V": {"on_each_member's_sign": {"agree": 2, "disagree": 0}, "on_each_pair's_order": {"agree": 1, "disagree": 0}, "mean_difference": 1.15, "mean_absolute_difference_as_percent_of_the_mean_size": 1.1, "mean_absolute_difference_in_changes_between_members_as_percent_of_their_mean_size": 2.6}, "ωB97M-V in C-PCM against ωB97M-V": {"on_each_member's_sign": {"agree": 2, "disagree": 0}, "on_each_pair's_order": {"agree": 1, "disagree": 0}, "mean_difference": -7.75, "mean_absolute_difference_as_percent_of_the_mean_size": 7.1, "mean_absolute_difference_in_changes_between_members_as_percent_of_their_mean_size": 12.4}}}, {"quantity": "the path's highest free energy above the separate reactants at 25 °C, in kJ/mol", "methods_and_checks": ["Each cluster is a free molecule, whose name gives the bond that breaks after a dash, or as atoms 1 and 2 of its SMILES, and one step's rate isn't a film's etch rate. The functionals' values are def2-TZVPD single points by PySCF 2.15.1, in SMD water unless another continuum is named, on B3LYP-D4's structures, which a learned potential proposed, and with B3LYP-D4's vibrations. Any CCSD(T) is Psi4 1.11's DLPNO, with MP2's correction to the basis limit and ωB97M-V's solvation. The separate reactants are the cluster alone, and the etchant with its waters, each at 1 mol/L but for water, which is pure. Every method's barrier is along the path whose top is the lowest found by ωB97M-V, though it may start from a minimum beside that path, and every method's highest free energy is on that same path, which needn't be the lowest by the other methods. These calculations missed their check against measurements. ωB97M-V's barriers are 13 kJ/mol (17%) off on average for molecules in water, and order 49 of 53 clearly different pairs rightly, but its differences are about as far off as the measured ones are large. Against films' etch rates it's 27 kJ/mol (30%) off for Si, Ge and their compounds, and 44 (54%) too low for metals' oxides. It orders only 24 of 35 clear pairs of films rightly, and wrongly makes nitride faster than silica in dilute HF, and Ge slower than Si in H₂O₂.", "Water's own path also runs in such a bath, so a barrier above water's doesn't mean that this etchant slows the step."], "members": [{"member": "Si(OH)₃–CH₃", "ωB97M-V": 113.4, "PBE0-D3(BJ)": 117.3, "r²SCAN-D4": 113.0, "LC-ωPBE-D3(BJ)": 130.2, "CCSD(T)": 113.8, "ωB97M-V in C-PCM": 100.1}, {"member": "Si(OH)₃–CH₂SiH₃", "ωB97M-V": 78.6, "PBE0-D3(BJ)": 82.2, "r²SCAN-D4": 75.9, "LC-ωPBE-D3(BJ)": 96.0, "CCSD(T)": 79.1, "ωB97M-V in C-PCM": 65.5}], "agreement": {"margin": 4.0, "all methods": {"on_each_member's_sign": {"agree": 2, "disagree": 0}, "on_each_pair's_order": {"agree": 1, "disagree": 0}}, "PBE0-D3(BJ) against ωB97M-V": {"on_each_member's_sign": {"agree": 2, "disagree": 0}, "on_each_pair's_order": {"agree": 1, "disagree": 0}, "mean_difference": 3.75, "mean_absolute_difference_as_percent_of_the_mean_size": 3.9, "mean_absolute_difference_in_changes_between_members_as_percent_of_their_mean_size": 0.9}, "r²SCAN-D4 against ωB97M-V": {"on_each_member's_sign": {"agree": 2, "disagree": 0}, "on_each_pair's_order": {"agree": 1, "disagree": 0}, "mean_difference": -1.55, "mean_absolute_difference_as_percent_of_the_mean_size": 1.6, "mean_absolute_difference_in_changes_between_members_as_percent_of_their_mean_size": 6.6}, "LC-ωPBE-D3(BJ) against ωB97M-V": {"on_each_member's_sign": {"agree": 2, "disagree": 0}, "on_each_pair's_order": {"agree": 1, "disagree": 0}, "mean_difference": 17.1, "mean_absolute_difference_as_percent_of_the_mean_size": 17.8, "mean_absolute_difference_in_changes_between_members_as_percent_of_their_mean_size": 1.7}, "CCSD(T) against ωB97M-V": {"on_each_member's_sign": {"agree": 2, "disagree": 0}, "on_each_pair's_order": {"agree": 1, "disagree": 0}, "mean_difference": 0.45, "mean_absolute_difference_as_percent_of_the_mean_size": 0.5, "mean_absolute_difference_in_changes_between_members_as_percent_of_their_mean_size": 0.3}, "ωB97M-V in C-PCM against ωB97M-V": {"on_each_member's_sign": {"agree": 2, "disagree": 0}, "on_each_pair's_order": {"agree": 1, "disagree": 0}, "mean_difference": -13.2, "mean_absolute_difference_as_percent_of_the_mean_size": 13.8, "mean_absolute_difference_in_changes_between_members_as_percent_of_their_mean_size": 0.6}}}]}